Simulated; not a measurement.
{"material": "Fd-3m ZrMo₂(111) on Fm-3m Mg₂Sn(111)", "family": "metals on semiconductors and insulators", "design": {"substrate": "Mg2Sn", "film": "ZrMo2", "fit": 1}, "method": "One abrupt interface between two stoichiometric slabs in vacuum, at 0 K, with the film strained to the substrate. Indices are on the axes of each space group's standard setting. Each crystal was relaxed beforehand in r²SCAN+rVV10 in VASP. The learned potential PET-MAD ranked its faces and endings, and with D3 chose the arrangement, and but for magnetic metals and some other magnets set the film's thinning and inner displacements and each slab's far face, which DFT holds as they are. r²SCAN+rVV10 in our DFT code (PAW, 480 eV, dipole correction) relaxed up to 6 Å on each side of the interface, and the same atoms of each slab alone, for up to three pairs of endings. The values are those of the pair with the highest work of separation less the cost of its two cuts, which is the potential's less what the bare slabs gain in DFT. Band edges are those of the unstrained bulk crystals in HSE06, plus any spin–orbit shift from r²SCAN in VASP, lined up by the atoms' potentials in each slab's middle, and followed to the interface along any field there.", "check_against_measurements": {"summary": "The barriers were compared with published measurements on 249 pairs, whatever face was measured and with a pair's two barriers related by its measured gap, and were 0.45 eV off for electrons and 0.53 for holes (root mean square), with the largest misses on wide gaps. Their differences between two substrates under one metal beat predicting none, though for electrons only narrowly without the gaps of over 5 eV, but those between two metals on one substrate didn't: they were 0.44 eV off against 0.38, though 70% of those measured at 0.2 eV or more had the right sign. The works were compared with those of 62 pairs, mostly from liquid drops on ceramics or glass and then raised by 28% (the median by which the solid metals' calculated surface energies exceed their liquids' measured surface tensions), and were 0.76 J/m² too high on average, most of all on nitrides, SiC and diamond, and their differences were worse than predicting none (1.04 against 0.54 J/m²). The dipole is unchecked. Where two metals' barriers were calculated to differ by 0.65 eV or more, the measured difference was typically a third of that, so a ranking of metals is the calculation's, and may not hold in real contacts. The 25 electron barriers that were calculated at 0.6 eV or less, with 1.5 eV or more for holes, were 0.5 eV too low on average. About a fifth of the library was added after this comparison: most of its magnets, ordered alloys and semimetals, every crystal of over 24 atoms, and those with Pr, Nd or a noble gas. Eleven electron barriers with those metals, seven of them Cr's, were then 0.77 eV off, or 0.43 without Cr on BN, which was 2.2 eV too low. Three more were stopped unfinished.", "properties": {"electron barrier": {"bar": "missed, with an error in a change of substrate of 0.63 eV, against a bar of 0.40 and 1.31 for predicting no change", "least_change_taken_as_resolved": "0.65 eV"}, "hole barrier": {"bar": "missed, with an error in a change of substrate of 0.80 eV, against a bar of 0.40 and 1.71 for predicting no change", "least_change_taken_as_resolved": "0.8 eV"}}, "failed": {"a barrier's change between two metals on one substrate": "an error of 0.44 eV, against a bar of 0.40 and 0.38 for predicting no change", "work of separation": "an error in a change of 1.04 J/m², against a bar of 0.45 and 0.54 for predicting no change"}}, "known_limit": "Against measurements of liquid metals on crystals with a gap, this method's works of separation did worse than predicting no change. They are those of ideal, clean faces, and can be many times the measured ones, above all on diamond, SiC and nitrides. Our DFT code often warns that a k-mesh, which is shifted off Γ, lacks the crystal's symmetry. For 107 bulk crystals with that warning, the HSE06 gaps were within 0.1 eV of VASP's. Its effect on the slabs is untested.", "warnings": ["Nothing tests how far the two crystals would react in time, or whether this interface could be grown. Other faces, endings or oxygen contents can give very different values."], "caution": "Some of these results are doubtful; see the notes after them.", "substrate": {"formula": "Mg2Sn", "space_group": "Fm-3m", "lattice_lengths_A": [6.737, 6.737, 6.737], "face": "(111)", "cells_in_the_ending": 1, "outer_planes_before_relaxing": "Mg, Sn at 1.0 Å, Mg at 1.9 Å", "on_the_relaxed_bare_face": "each element's outermost atom lies at a depth of 0.0 Å for Mg and 0.6 Å for Sn", "hse06_gap_eV": 0.04, "r2scan_rvv10_gap_without_spin_orbit_coupling_eV": 0.2, "spin_orbit_coupling_included": true, "bare_ionisation_energy_eV": 3.21, "bare_electron_affinity_eV": 3.17}, "film": {"formula": "ZrMo2", "space_group": "Fd-3m", "lattice_lengths_A": [7.587, 7.587, 7.587], "face": "(111)", "cells_in_the_ending": 1, "outer_planes_before_relaxing": "Mo₃, Zr at 1.6 Å, Mo at 2.2 Å, Zr at 2.7 Å", "on_the_relaxed_bare_face": "each element's outermost atom lies at a depth of 0.0 Å for Mo and 1.4 Å for Zr", "note": "The lattice lengths are the unstrained crystal's, and the bare levels the strained film's.", "bare_work_function_eV": 4.65}, "fit": "3 cells of ZrMo₂(111) on 4 of Mg₂Sn(111), with [11-2] along [10-1], in 78.6 Å² and 126 atoms; the film is strained by +2.5% and +2.5% in the plane and −2.6% along its normal", "values": {"electron_barrier_eV": 0.12, "hole_barrier_eV": -0.07, "work_of_separation_J_per_m2": 2.66, "shortest_distance_across_A": 2.82, "interface_dipole_eV": 1.36}, "standard_errors": {"electron_barrier_eV": 0.2, "hole_barrier_eV": 0.2, "interface_dipole_eV": 0.2}, "definitions": {"electron_barrier_eV": "The substrate's conduction edge less the Fermi level.", "hole_barrier_eV": "The Fermi level less the substrate's valence edge.", "work_of_separation_J_per_m2": "The energy to part the interface into two relaxed slabs, with the film still strained.", "shortest_distance_across_A": "The shortest distance between an atom of the substrate and one of the film.", "interface_dipole_eV": "How far joining raises the film's levels against the substrate's, from where a common vacuum level puts them.", "standard_errors": "Rough allowances for tied endings, a field in a slab, charge in r²SCAN's bands or a semimetal's gap on the k-mesh. They aren't statistical, and leave out the method's own error."}, "search": ["the learned potential PET-MAD, with D3's dispersion, relaxed 30 placings of 3 pairs of endings, and has a work of separation of 2.67 J/m² for this one", "Mg₂Sn ends, before relaxing and in one cell of its face, in Mg, Sn at 1.0 Å, Mg at 1.9 Å", "ZrMo₂ ends, before relaxing and in one cell of its face, in Mo₃, Zr at 1.6 Å, Mo at 2.2 Å, Zr at 2.7 Å"], "other_endings": [], "bonding": "shortest distance across 2.82 Å (Mo–Sn, the film's atom first); contacts within 1.17 times their covalent radii and 0.7 Å of both atoms' shortest: Mo–Sn 15.3 per nm² at 2.82–3.17 Å, Mo–Mg 30.5 per nm² at 2.90–3.12 Å, Zr–Mg 3.8 per nm² at 2.92–2.95 Å", "structure": {"cell_A": [[9.528, 0.0, 0.0], [-4.764, 8.252, 0.0], [0.0, 0.0, 48.0]], "symbols": "Mg Sn Mg Mg Sn Mg Mg Sn Mg Mg Sn Mg Mg Sn Mg Mg Sn Mg Mg Sn Mg Mg Sn Mg Mg Sn Mg Mg Sn Mg Mg Sn Mg Mg Sn Mg Mg Sn Mg Mg Sn Mg Mg Sn Mg Mg Sn Mg Mg Sn Mg Mg Sn Mg Mg Sn Mg Mg Sn Mg Mg Sn Mg Mg Sn Mg Mg Sn Mg Mg Sn Mg Zr Mo Zr Mo Mo Mo Zr Mo Zr Mo Mo Mo Zr Mo Zr Mo Mo Mo Zr Mo Zr Mo Mo Mo Zr Mo Zr Mo Mo Mo Zr Mo Zr Mo Mo Mo Zr Mo Zr Mo Mo Mo Zr Mo Zr Mo Mo Mo Zr Mo Zr Mo Mo Mo", "substrate_atoms": 72, "positions_from_the_learned_potential_A": [[-4.76, 8.25, 7.06], [2.38, 1.37, 7.71], [0.0, 2.75, 8.8], [2.39, 1.37, 10.69], [0.0, 2.75, 11.69], [0.0, 0.0, 12.67], [0.0, 2.75, 14.61], [0.0, 0.0, 15.58], [2.38, 1.38, 16.56], [0.0, 0.0, 18.5], [2.38, 1.38, 19.47], [0.0, 2.75, 20.45], [2.38, 1.38, 22.39], [-0.0, 2.75, 23.36], [0.31, 0.15, 24.71], [-0.06, 3.27, 26.04], [0.81, 1.08, 27.62], [4.0, 1.35, 28.7], [-2.38, 4.13, 7.06], [-0.0, 5.5, 7.71], [-2.38, 6.87, 8.8], [0.0, 5.5, 10.69], [-2.38, 6.88, 11.69], [-2.38, 4.13, 12.67], [-2.38, 6.88, 14.61], [-2.38, 4.13, 15.58], [0.0, 5.5, 16.56], [-2.38, 4.13, 18.5], [0.0, 5.5, 19.47], [-2.38, 6.88, 20.45], [0.0, 5.5, 22.39], [-2.38, 6.88, 23.36], [6.89, 4.3, 24.64], [-2.3, 6.9, 27.45], [5.98, 4.24, 27.57], [-0.73, 4.19, 28.7], [0.0, 8.25, 7.06], [7.15, 1.37, 7.71], [4.77, 2.75, 8.8], [7.15, 1.37, 10.69], [4.76, 2.75, 11.69], [4.76, -0.0, 12.67], [4.76, 2.75, 14.61], [4.76, -0.0, 15.58], [7.15, 1.38, 16.56], [4.76, -0.0, 18.5], [7.15, 1.38, 19.47], [4.76, 2.75, 20.45], [7.15, 1.38, 22.39], [4.76, 2.75, 23.36], [-0.01, 7.93, 24.68], [4.4, 2.46, 26.04], [0.62, 7.13, 27.61], [7.22, 1.38, 27.55], [2.38, 4.13, 7.06], [4.76, 5.5, 7.71], [2.38, 6.87, 8.8], [4.77, 5.5, 10.69], [2.38, 6.88, 11.69], [2.38, 4.13, 12.67], [2.38, 6.88, 14.61], [2.38, 4.13, 15.58], [4.76, 5.5, 16.56], [2.38, 4.13, 18.5], [4.76, 5.5, 19.47], [2.38, 6.88, 20.45], [4.76, 5.5, 22.39], [2.38, 6.88, 23.36], [2.39, 4.12, 24.23], [2.91, 6.65, 26.02], [2.42, 4.12, 27.49], [4.09, 6.89, 28.68], [4.03, 1.39, 40.94], [7.21, 1.39, 40.47], [0.87, 6.89, 40.06], [3.25, 2.76, 38.51], [5.63, 1.39, 38.51], [3.25, 0.02, 38.51], [0.86, 6.89, 36.92], [4.04, 1.39, 36.4], [7.21, 1.39, 35.88], [4.83, 0.01, 34.27], [2.45, 6.88, 34.26], [4.83, 2.76, 34.27], [7.22, 1.39, 32.71], [0.87, 6.89, 32.15], [4.04, 1.4, 31.65], [1.69, 5.47, 29.96], [-0.76, 6.9, 30.05], [6.44, 0.07, 30.04], [-0.73, 4.14, 40.94], [2.45, 4.14, 40.47], [0.87, 1.38, 40.06], [-1.51, 5.51, 38.51], [0.86, 4.14, 38.51], [-1.52, 2.77, 38.51], [0.86, 1.39, 36.92], [-0.72, 4.14, 36.4], [2.45, 4.14, 35.88], [0.08, 2.76, 34.26], [2.45, 1.39, 34.26], [0.08, 5.51, 34.26], [2.46, 4.14, 32.66], [0.87, 1.39, 32.15], [-0.71, 4.14, 31.65], [-3.09, 8.21, 30.04], [-0.77, 1.37, 30.05], [1.67, 2.8, 29.97], [4.03, 6.89, 40.94], [-2.32, 6.89, 40.47], [5.63, 4.14, 40.06], [8.02, 0.01, 38.51], [-3.9, 6.89, 38.51], [3.25, 5.52, 38.51], [5.63, 4.14, 36.92], [4.04, 6.89, 36.4], [-2.31, 6.89, 35.88], [4.84, 5.5, 34.26], [-2.3, 4.14, 34.28], [0.07, 0.01, 34.27], [-2.31, 6.89, 32.72], [5.63, 4.14, 32.15], [4.04, 6.88, 31.64], [6.44, 2.75, 30.03], [4.01, 4.14, 29.95], [-3.08, 5.54, 30.02]], "relaxed_positions_A": [[-4.76, 8.25, 7.06], [2.38, 1.37, 7.71], [0.0, 2.75, 8.8], [2.39, 1.37, 10.69], [0.0, 2.75, 11.69], [0.0, 0.0, 12.67], [0.0, 2.75, 14.61], [0.0, 0.0, 15.58], [2.38, 1.38, 16.56], [0.0, 0.0, 18.5], [2.38, 1.38, 19.47], [0.0, 2.75, 20.45], [2.38, 1.38, 22.39], [0.0, 2.75, 23.36], [0.27, 0.13, 24.69], [-0.04, 3.28, 26.05], [0.74, 1.07, 27.66], [3.99, 1.36, 28.76], [-2.38, 4.13, 7.06], [-0.0, 5.5, 7.71], [-2.38, 6.87, 8.8], [0.0, 5.5, 10.69], [-2.38, 6.88, 11.69], [-2.38, 4.13, 12.67], [-2.38, 6.88, 14.61], [-2.38, 4.13, 15.58], [0.0, 5.5, 16.56], [-2.38, 4.13, 18.5], [0.0, 5.5, 19.47], [-2.38, 6.88, 20.45], [0.0, 5.5, 22.39], [-2.38, 6.88, 23.36], [6.93, 4.28, 24.59], [-2.32, 6.92, 27.48], [6.1, 4.22, 27.57], [-0.67, 4.18, 28.75], [0.0, 8.25, 7.06], [7.15, 1.37, 7.71], [4.77, 2.75, 8.8], [7.15, 1.37, 10.69], [4.76, 2.75, 11.69], [4.76, 0.0, 12.67], [4.76, 2.75, 14.61], [4.76, 0.0, 15.58], [7.15, 1.38, 16.56], [4.76, 0.0, 18.5], [7.15, 1.38, 19.47], [4.76, 2.75, 20.45], [7.15, 1.38, 22.39], [4.76, 2.75, 23.36], [-0.01, 7.97, 24.66], [4.42, 2.5, 26.08], [0.61, 7.16, 27.64], [7.21, 1.35, 27.59], [2.38, 4.13, 7.06], [4.76, 5.5, 7.71], [2.38, 6.87, 8.8], [4.77, 5.5, 10.69], [2.38, 6.88, 11.69], [2.38, 4.13, 12.67], [2.38, 6.88, 14.61], [2.38, 4.13, 15.58], [4.76, 5.5, 16.56], [2.38, 4.13, 18.5], [4.76, 5.5, 19.47], [2.38, 6.88, 20.45], [4.76, 5.5, 22.39], [2.38, 6.88, 23.36], [2.39, 4.12, 24.2], [2.9, 6.62, 26.05], [2.4, 4.1, 27.59], [4.08, 6.86, 28.72], [4.04, 1.39, 40.99], [7.22, 1.39, 40.53], [0.87, 6.88, 40.11], [3.26, 2.75, 38.57], [5.63, 1.38, 38.57], [3.25, 0.01, 38.57], [0.87, 6.89, 36.98], [4.04, 1.39, 36.46], [7.22, 1.38, 35.93], [4.83, 0.01, 34.32], [2.46, 6.88, 34.31], [4.83, 2.75, 34.32], [7.22, 1.38, 32.74], [0.86, 6.89, 32.17], [4.04, 1.39, 31.68], [1.69, 5.51, 30.02], [-0.78, 6.89, 30.08], [6.46, 0.06, 30.07], [-0.73, 4.14, 40.99], [2.45, 4.14, 40.53], [0.87, 1.38, 40.11], [-1.51, 5.5, 38.57], [0.87, 4.13, 38.57], [-1.51, 2.76, 38.57], [0.87, 1.39, 36.98], [-0.72, 4.14, 36.46], [2.46, 4.13, 35.93], [0.07, 2.76, 34.32], [2.45, 1.39, 34.31], [0.07, 5.51, 34.32], [2.45, 4.14, 32.68], [0.87, 1.38, 32.16], [-0.71, 4.14, 31.68], [-3.09, 8.19, 30.08], [-0.81, 1.37, 30.08], [1.69, 2.8, 30.07], [4.04, 6.89, 40.99], [-2.31, 6.89, 40.53], [5.63, 4.13, 40.11], [8.02, 0.0, 38.57], [-3.9, 6.88, 38.57], [3.25, 5.51, 38.57], [5.63, 4.14, 36.98], [4.04, 6.89, 36.46], [-2.31, 6.88, 35.93], [4.83, 5.51, 34.31], [-2.31, 4.13, 34.31], [0.07, 0.01, 34.31], [-2.32, 6.87, 32.74], [5.63, 4.13, 32.17], [4.04, 6.88, 31.67], [6.46, 2.75, 30.07], [4.05, 4.16, 29.99], [-3.06, 5.56, 30.02]], "largest_force_eV_per_A": 0.039}, "notes_on_the_results": {"warnings": ["r²SCAN all but closes Mg₂Sn's gap, so its edges are less sure.", "The Fermi level has reached r²SCAN's own valence band, whose carriers hold it back, so the barriers are less sure. The edges are read just behind the relaxed atoms.", "A negative barrier's size isn't reliable, since the edges were corrected after the charge had settled, and the k-mesh misses the band's extremum. It means that there is little or no barrier, and that the other is about the gap.", "The joined cell has rearranged, moving an atom of Mg in Mg₂Sn by 1.7 Å, and another search could end elsewhere."]}, "run_times": ["structure search with the learned potential PET-MAD and D3 (126 atoms): 159 s on 16 vCPUs (Intel Xeon).", "r²SCAN+rVV10 potentials and edges of a bulk crystal in our DFT code (3 atoms): 4 s on 16 vCPUs (AMD EPYC).", "HSE06 band edges of a bulk crystal in our DFT code (3 atoms): 6 s on 16 vCPUs (AMD EPYC).", "r²SCAN+rVV10 relaxation of a slab in our DFT code, 3 runs (54 to 126 atoms): 60 to 296 s each on 16 vCPUs (Intel Xeon).", "r²SCAN+rVV10 single point of a slab in our DFT code, 3 runs (54 to 126 atoms): 62 to 309 s each on 16 vCPUs (AMD EPYC, Intel Xeon)."]}